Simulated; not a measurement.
{"formula": "CmBS3", "space_group": "Pna2_1", "property": "Bader charges", "method": {"name": "r²SCAN, with Bader's analysis of the density", "program": "our DFT code", "known_error": "In our tests on over 100 crystals, our DFT code's and VASP's mean charges of an element differed by 0.01 e in the median, and by about 0.3 e at most, in perchlorates, where our DFT code's match a calculation with all the electrons."}, "notes": ["A Bader charge is not an oxidation state: in a salt it's usually smaller, and in an alloy it also counts how the atoms share the space.", "Our own script averages the atoms' charges, and gives any maximum of the density on a bond between two like atoms of a non-metal or metalloid to those atoms.", "The values leave out spin–orbit coupling.", "The remaining notes are on the crystal's structure and ground state.", "Nearly all the compounds of Cm from which the hull is built are copies of like elements' compounds, so a missing competing phase is likelier than usual.", "The gap in r²SCAN is typically 20 to 30% too narrow, by our tests.", "r²SCAN can choose the wrong magnetic order, or give one to a crystal that really has none."], "values": {"mean_charges_e": {"Cm": 1.92, "B": 1.77, "S": -1.23}, "mean_basin_volumes_Å3": {"Cm": 19.1, "B": 4.0, "S": 25.6}}, "structure": {"cell": {"a": 7.37, "b": 6.11, "c": 8.86}, "sites": [["Cm", "4a", 0.1181, 0.0595, 0], ["B", "4a", 0.1435, 0.5994, 0.1697], ["S", "4a", 0.0045, 0.3854, 0.5082], ["S", "4a", 0.174, 0.8299, 0.298], ["S", "4a", 0.207, 0.865, 0.6987]], "relaxed_in": "r²SCAN", "starting_structure": "a guess, made by putting other elements into another crystal's structure, with its cell estimated from like compounds, by learned potentials and a fit to DFT's volumes"}, "ground_state": {"method": "r²SCAN", "program": "our DFT code", "energy_above_hull_meV_per_atom": 0, "magnetic_order": "antiferromagnetic"}, "run_times": {"this_property": ["Our DFT code, r²SCAN single point with Bader charges (20 atoms, 96 k-points, spin-polarised): 73 s on 16 vCPUs (Intel Xeon)."]}}